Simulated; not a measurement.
{"series": "Adsorption of N2O on H-ended Si", "what_changes": "the face", "about": "These values are gathered from the members' own records, and the series may have further members that aren't given here. A pair of members is compared in the methods that have both. The methods disagree on it if two put it in opposite orders, each by more than any stated margin, and it's otherwise too close to tell if one is within that margin. Signs are counted likewise. A percentage is null where the mean size is within the margin. Agreement between methods doesn't show that they're right.", "quantities": [{"quantity": "adsorption energy, in eV", "methods_and_checks": ["Plane-wave PAW DFT, with one adsorbate in a periodic slab's cell. A learned potential proposed the poses, r²SCAN+rVV10 relaxed the best, and the other functionals took its lowest structure, which they relaxed again on metals and left as it was elsewhere, so another form may be lower in them. Each value is for the lowest structure found in which the adsorbate stays whole, counted from the clean slab and the free adsorbate, and is negative for binding. A member that reacted in every start, or in effect in its lowest structure, is missing. Reactions weren't searched for and no barrier was calculated, so a member with no remark on a lower product may be only metastable too. Members can also differ in their cell, as each one's coverage shows, and unlike surfaces in their slab's thickness and in how fully they're ended."], "members": [{"member": "Si(100)-(2×1), with one H on each dimer atom", "note": "0.8 per nm²; no bond to the surface; the search also met a lower product of a reaction, at -4.52 eV in r²SCAN+rVV10; its class is unchecked against measurements", "r²SCAN+rVV10": -0.18, "rev-vdW-DF2": -0.15, "RPBE-D3": -0.14, "HSE06-D3": -0.18, "ωB97M-V": -0.22}, {"member": "Si(110), with one H on each top Si atom", "note": "0.8 per nm²; no bond to the surface; the search also met a lower product of a reaction, at -3.97 eV in r²SCAN+rVV10; its class is unchecked against measurements", "r²SCAN+rVV10": -0.15, "rev-vdW-DF2": -0.13, "RPBE-D3": -0.14, "HSE06-D3": -0.15, "ωB97M-V": -0.17}, {"member": "Si(111), with one H on each top Si atom", "note": "0.9 per nm²; no bond to the surface; the search also met a lower product of a reaction, at -3.70 eV in r²SCAN+rVV10; its class is unchecked against measurements", "r²SCAN+rVV10": -0.14, "rev-vdW-DF2": -0.13, "RPBE-D3": -0.13, "HSE06-D3": -0.16, "ωB97M-V": -0.16}], "agreement": {"margin": 0.05, "all methods": {"on_each_member's_sign": {"agree": 3, "disagree": 0}, "on_each_pair's_order": {"agree": 0, "disagree": 0, "too_close_to_tell": 3}}, "rev-vdW-DF2 against r²SCAN+rVV10": {"on_each_member's_sign": {"agree": 3, "disagree": 0}, "on_each_pair's_order": {"agree": 0, "disagree": 0, "too_close_to_tell": 3}, "mean_difference": 0.02, "mean_absolute_difference_as_percent_of_the_mean_size": 12.8, "mean_absolute_difference_in_changes_between_members_as_percent_of_their_mean_size": null}, "RPBE-D3 against r²SCAN+rVV10": {"on_each_member's_sign": {"agree": 3, "disagree": 0}, "on_each_pair's_order": {"agree": 0, "disagree": 0, "too_close_to_tell": 3}, "mean_difference": 0.02, "mean_absolute_difference_as_percent_of_the_mean_size": 12.8, "mean_absolute_difference_in_changes_between_members_as_percent_of_their_mean_size": null}, "HSE06-D3 against r²SCAN+rVV10": {"on_each_member's_sign": {"agree": 3, "disagree": 0}, "on_each_pair's_order": {"agree": 0, "disagree": 0, "too_close_to_tell": 3}, "mean_difference": -0.00667, "mean_absolute_difference_as_percent_of_the_mean_size": 4.3, "mean_absolute_difference_in_changes_between_members_as_percent_of_their_mean_size": null}, "ωB97M-V against r²SCAN+rVV10": {"on_each_member's_sign": {"agree": 3, "disagree": 0}, "on_each_pair's_order": {"agree": 0, "disagree": 0, "too_close_to_tell": 3}, "mean_difference": -0.0267, "mean_absolute_difference_as_percent_of_the_mean_size": 17.0, "mean_absolute_difference_in_changes_between_members_as_percent_of_their_mean_size": null}}}]}